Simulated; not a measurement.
{"formula": "Hf3Pd12Au", "space_group": "P4/mmm", "property": "plasma frequency and Fermi velocity", "method": {"name": "r²SCAN", "program": "The DFT code and BoltzTraP2 26.3.1", "known_error": "In our tests on 28 metals, its plasma frequencies missed the measured ones by 13% in the median and were mostly too high, most of all in the magnets Fe and FeSn, at 1.7 and 2.6 times the measured."}, "notes": ["BoltzTraP2 interpolated the bands from 546 irreducible k-points. The sums over the Fermi surface are at 300 K, without spin–orbit coupling. The plasma frequency is Drude's, unscreened. All electrons are taken to have one mean free path λ, which isn't calculated. Correlations that make electrons heavier are left out."], "structure": {"cell": {"a": 3.973, "c": 15.973}, "sites": [["Hf", "1a", 0, 0, 0], ["Hf", "2g", 0, 0, 0.2535], ["Pd", "1c", 0.5, 0.5, 0], ["Pd", "1d", 0.5, 0.5, 0.5], ["Pd", "2h", 0.5, 0.5, 0.2473], ["Pd", "4i", 0, 0.5, 0.1237], ["Pd", "4i", 0, 0.5, 0.3707], ["Au", "1b", 0, 0, 0.5]], "relaxed_in": "r²SCAN", "starting_structure": "a guess, made by putting other elements into another crystal's structure, and relaxing or resizing it with learned potentials"}, "values": {"plasma_frequency_eV": 3.68, "rms_fermi_velocity_1e5_m_per_s": 5.91, "resistivity_times_mean_free_path_1e-16_ohm_m2": 23.7, "lowest_plasma_frequency_eV": 2.47, "highest_plasma_frequency_eV": 4.15, "resistivity_times_mean_free_path_along_best_axis_1e-16_ohm_m2": 19.1, "resistivity_times_mean_free_path_along_worst_axis_1e-16_ohm_m2": 45.9}, "ground_state": {"method": "r²SCAN", "program": "dft", "energy_above_hull_meV_per_atom": 0, "magnetic_order": "none"}, "notes_on_the_results": {"notes": ["The plasma frequency is 4.15 eV in the ab plane and 2.47 along c, with a root mean square of 3.68. On their own k-mesh, these sums have 0.23 states per eV and atom at the Fermi level.", "The resistivity times λ is 19.1 × 10⁻¹⁶ Ω m² in the ab plane and 45.9 along c, with a harmonic mean of 23.7."]}, "run_times": {"this_property": ["r²SCAN single point with band energies, 7 runs (16 atoms, 196 k-points): from 16 s (bands at 98 k-points) to 67 s (bands at 546 k-points) on 16 vCPUs, summing to 4.7 min.", "BoltzTraP2, band interpolation and Boltzmann transport, 4 runs (16 atoms, 10 bands): from 6 s (44 irreducible k-points) to 8 s (546 irreducible k-points) on 4 vCPUs (AMD EPYC), summing to 26 s.", "Together these used 77 vCPU-minutes."]}}